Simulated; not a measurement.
{"formula": "Al(SeO4)F", "space_group": "C2/c", "property": "Bader charges", "method": {"name": "r²SCAN, with Bader's analysis of the density", "program": "our DFT code", "known_error": "In our tests on over 100 crystals, our DFT code's and VASP's mean charges of an element differed by 0.01 e in the median, and by about 0.3 e at most, in perchlorates, where our DFT code's match a calculation with all the electrons."}, "notes": ["A Bader charge is not an oxidation state: in a salt it's usually smaller, and in an alloy it also counts how the atoms share the space.", "Our own script averages the atoms' charges, and gives any maximum of the density on a bond between two like atoms of a non-metal or metalloid to those atoms.", "The remaining notes are on the crystal's structure and ground state.", "The gap in r²SCAN is typically 20 to 30% too narrow, by our tests."], "caution": "The crystal's structure or ground state is in some doubt; see the notes after the results.", "values": {"mean_charges_e": {"Al": 2.63, "Se": 3.09, "O": -1.21, "F": -0.89}, "mean_basin_volumes_Å3": {"Al": 3.1, "Se": 7.6, "O": 15.0, "F": 12.7}}, "structure": {"cell": {"a": 6.591, "b": 8.148, "c": 6.902, "beta": 115}, "sites": [["Al", "4a", 0, 0, 0], ["Se", "4e", 0, 0.3239, 0.25], ["O", "8f", 0.1017, 0.211, 0.1149], ["O", "8f", 0.1964, 0.4413, 0.4181], ["F", "4e", 0, 0.9329, 0.25]], "relaxed_in": "r²SCAN", "starting_structure": "a guess, made by putting other elements into another crystal's structure, and relaxing or resizing it with learned potentials"}, "ground_state": {"method": "r²SCAN", "program": "our DFT code", "energy_above_hull_meV_per_atom": 0, "magnetic_order": "none"}, "notes_on_the_results": {"notes": ["The remaining notes are on the crystal's structure and ground state.", "The crystal's relaxation moved far from the starting structure.", "The crystal's relaxation began in space group P-1 with 14 atoms in the primitive cell, and ended within 0.03 Å of the higher symmetry of space group C2/c."]}, "run_times": {"this_property": ["Our DFT code, r²SCAN single point with Bader charges (14 atoms, 245 k-points): 8 s on 16 vCPUs (AMD EPYC)."]}}